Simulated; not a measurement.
{"formula": "La4VOSe6", "space_group": "P6_3mc", "property": "magnetic ground state among collinear orders", "method": {"name": "r²SCAN", "program": "dft", "known_error": "On insulators without a U in our tests, it told rightly whether a magnet has a net moment or is an antiferromagnet in 124 of 135, missed measured ordered moments by 0.4 μB on average, and gave an order to 9 of 22 that really have none. Its competing phases and elements may have used any of our builds. Put on one zero, their energies agreed within 0.13 meV per atom in nine of ten, but about one magnetic run in fifty ended in another state."}, "notes": ["The moments are spins alone, and a site's is that within a sphere whose radius is about 0.4 of its atom's shortest bond."], "caution": "Some of these results are doubtful; see the notes after them.", "values": {"magnetic_order": "antiferromagnetic", "kind_of_order_is_decided_in_this_method": true, "net_moment_μB_per_formula_unit": 0.0, "site_moments_μB": {"V": [2.42, -2.42]}, "list_of_orders": [{"order": "the ground state's order (spins opposed in all of the V–V pairs at 3.55 Å and 2/3 at 9.79 Å)", "energy_meV_per_magnetic_atom": -54}, {"order": "spins opposed in all of the V–V pairs at 3.55 Å and none at 9.79 Å", "energy_meV_per_magnetic_atom": -54}, {"order": "spins opposed in half of the V–V pairs at 3.55 Å and none at 9.79 Å", "energy_meV_per_magnetic_atom": -30}, {"order": "spins opposed in half of the V–V pairs at 3.55 Å and 2/3 at 9.79 Å", "energy_meV_per_magnetic_atom": -30}, {"order": "parallel spins", "energy_meV_per_magnetic_atom": 0}]}, "structure": {"cell": {"a": 9.794, "c": 7.067}, "sites": [["La", "2b", "1/3", "2/3", 0], ["La", "6c", 0.1992, 0.8008, 0.4525], ["V", "2a", 0, 0, 0.3021], ["O", "2b", "1/3", "2/3", 0.335], ["Se", "6c", 0.1207, 0.8793, 0.0565], ["Se", "6c", 0.4704, 0.5296, 0.739]], "relaxed_in": "r²SCAN", "starting_structure": "a guess, made by putting other elements into another crystal's structure, and relaxing or resizing it with learned potentials"}, "ground_state": {"method": "r²SCAN", "program": "dft", "energy_above_hull_meV_per_atom": 0}, "notes_on_the_results": {"notes": ["By their coarse meshes of k-points, the list's energies can be several meV off.", "Spins are opposed in all of the V–V pairs at 3.53 Å. The spins form alternating (102) layers, 3.3 Å apart.", "This is the lowest state found from seven collinear starts. The list's distances and energies, per V, are from rougher runs with fewer k-points, on the structure relaxed from parallel spins. With the two compared states relaxed and with the full k-points, this state lies 55 meV per V below parallel spins. The list leaves out further states, from +0.2 up.", "Without a U, the gap in r²SCAN of a compound with moments on an open d shell can be several times too narrow."]}}